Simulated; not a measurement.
{"material": "I4/mcm TiSb₂(101) on Fm-3m TbN(100)", "family": "metals on semiconductors and insulators", "design": {"substrate": "TbN", "film": "TiSb2", "fit": 1}, "method": "One abrupt interface between two stoichiometric slabs in vacuum, at 0 K, with the film strained to the substrate. Indices are on the axes of each space group's standard setting. Each crystal was relaxed beforehand in r²SCAN+rVV10 in VASP. The learned potential PET-MAD ranked its faces and endings, and with D3 chose the arrangement, and but for magnetic metals and some other magnets set the film's thinning and inner displacements and each slab's far face, which DFT holds as they are. r²SCAN+rVV10 in our DFT code (PAW, 480 eV, dipole correction) relaxed up to 6 Å on each side of the interface, and the same atoms of each slab alone, for up to three pairs of endings. The values are those of the pair with the highest work of separation less the cost of its two cuts, which is the potential's less what the bare slabs gain in DFT. Band edges are those of the unstrained bulk crystals in HSE06, plus any spin–orbit shift from r²SCAN in VASP, lined up by the atoms' potentials in each slab's middle, and followed to the interface along any field there.", "check_against_measurements": {"summary": "The barriers were compared with published measurements on 249 pairs, whatever face was measured and with a pair's two barriers related by its measured gap, and were 0.45 eV off for electrons and 0.53 for holes (root mean square), with the largest misses on wide gaps. Their differences between two substrates under one metal beat predicting none, though for electrons only narrowly without the gaps of over 5 eV, but those between two metals on one substrate didn't: they were 0.44 eV off against 0.38, though 70% of those measured at 0.2 eV or more had the right sign. The works were compared with those of 62 pairs, mostly from liquid drops on ceramics or glass and then raised by 28% (the median by which the solid metals' calculated surface energies exceed their liquids' measured surface tensions), and were 0.76 J/m² too high on average, most of all on nitrides, SiC and diamond, and their differences were worse than predicting none (1.04 against 0.54 J/m²). The dipole is unchecked. Where two metals' barriers were calculated to differ by 0.65 eV or more, the measured difference was typically a third of that, so a ranking of metals is the calculation's, and may not hold in real contacts. The 25 electron barriers that were calculated at 0.6 eV or less, with 1.5 eV or more for holes, were 0.5 eV too low on average. About a fifth of the library was added after this comparison: most of its magnets, ordered alloys and semimetals, every crystal of over 24 atoms, and those with Pr, Nd or a noble gas. Eleven electron barriers with those metals, seven of them Cr's, were then 0.77 eV off, or 0.43 without Cr on BN, which was 2.2 eV too low. Three more were stopped unfinished.", "properties": {"electron barrier": {"bar": "missed, with an error in a change of substrate of 0.63 eV, against a bar of 0.40 and 1.31 for predicting no change", "least_change_taken_as_resolved": "0.65 eV"}, "hole barrier": {"bar": "missed, with an error in a change of substrate of 0.80 eV, against a bar of 0.40 and 1.71 for predicting no change", "least_change_taken_as_resolved": "0.8 eV"}}, "failed": {"a barrier's change between two metals on one substrate": "an error of 0.44 eV, against a bar of 0.40 and 0.38 for predicting no change", "work of separation": "an error in a change of 1.04 J/m², against a bar of 0.45 and 0.54 for predicting no change"}}, "known_limit": "Against measurements of liquid metals on crystals with a gap, this method's works of separation did worse than predicting no change. They are those of ideal, clean faces, and can be many times the measured ones, above all on diamond, SiC and nitrides. Where our DFT code holds a lanthanide's 4f shell in the core, it uses pslibrary's PAW files with an added f projector. That projector was set by agreement with VASP, so a repeat in VASP isn't wholly independent.", "warnings": ["The 4f electrons of Tb are held in the core, as for a trivalent atom, by pslibrary's PAW files with an added f projector that was set by agreement with VASP.", "Nothing tests how far the two crystals would react in time, or whether this interface could be grown. Other faces, endings or oxygen contents can give very different values."], "caution": "Some of these results are doubtful; see the notes after them.", "substrate": {"formula": "TbN", "space_group": "Fm-3m", "lattice_lengths_A": [4.916, 4.916, 4.916], "face": "(100)", "cells_in_the_ending": 1, "outer_planes_before_relaxing": "TbN, TbN at 2.5 Å", "on_the_relaxed_bare_face": "each element's outermost atom lies at a depth of 0.0 Å for Tb and 0.1 Å for N", "hse06_gap_eV": 0.73, "r2scan_rvv10_gap_without_spin_orbit_coupling_eV": 0.28, "spin_orbit_coupling_included": true, "bare_ionisation_energy_eV": 3.82, "bare_electron_affinity_eV": 3.09}, "film": {"formula": "TiSb2", "space_group": "I4/mcm", "lattice_lengths_A": [6.677, 6.677, 5.785], "face": "(101)", "cells_in_the_ending": 1, "outer_planes_before_relaxing": "Sb, Ti at 0.4 Å, Sb at 0.9 Å, Sb at 2.2 Å", "on_the_relaxed_bare_face": "each element's outermost atom lies at a depth of 0.0 Å for Sb and 0.4 Å for Ti", "note": "The lattice lengths are the unstrained crystal's, and the bare levels the strained film's.", "bare_work_function_eV": 4.22}, "fit": "3 cells of TiSb₂(101) on 8 of TbN(100), with [010] along [011], in 96.6 Å² and 198 atoms; the film is strained by +4.9% and +4.1% in the plane and −3.3% along its normal", "values": {"electron_barrier_eV": -0.4, "hole_barrier_eV": 1.13, "work_of_separation_J_per_m2": 1.29, "shortest_distance_across_A": 1.91, "interface_dipole_eV": 1.53}, "standard_errors": {"electron_barrier_eV": 0.4, "hole_barrier_eV": 0.4, "interface_dipole_eV": 0.4}, "definitions": {"electron_barrier_eV": "The substrate's conduction edge less the Fermi level.", "hole_barrier_eV": "The Fermi level less the substrate's valence edge.", "work_of_separation_J_per_m2": "The energy to part the interface into two relaxed slabs, with the film still strained.", "shortest_distance_across_A": "The shortest distance between an atom of the substrate and one of the film.", "interface_dipole_eV": "How far joining raises the film's levels against the substrate's, from where a common vacuum level puts them.", "standard_errors": "Rough allowances for tied endings, a field in a slab, charge in r²SCAN's bands or a semimetal's gap on the k-mesh. They aren't statistical, and leave out the method's own error."}, "search": ["the learned potential PET-MAD, with D3's dispersion, relaxed 32 placings, and has a work of separation of 1.48 J/m² for this one", "TbN ends, before relaxing and in one cell of its face, in TbN, TbN at 2.5 Å", "TiSb₂ ends, before relaxing and in one cell of its face, in Sb, Ti at 0.4 Å, Sb at 0.9 Å, Sb at 2.2 Å", "the potential has no spin, and was given Y in place of Tb"], "other_endings": [], "bonding": "shortest distance across 1.91 Å (Ti–N, the film's atom first); contacts within 1.17 times their covalent radii and 0.7 Å of both atoms' shortest: Ti–N 3.1 per nm² at 1.91–1.95 Å, Sb–Tb 8.3 per nm² at 3.02–3.72 Å", "structure": {"cell_A": [[-6.952, 0.0, 0.0], [-3.476, -13.903, 0.0], [0.0, 0.0, 46.08]], "symbols": "Tb N Tb N Tb N Tb N Tb N Tb N Tb N Tb N Tb N Tb N Tb N Tb N Tb N Tb N Tb N Tb N Tb N Tb N Tb N Tb N Tb N Tb N Tb N Tb N Tb N Tb N Tb N Tb N Tb N Tb N Tb N Tb N Tb N Tb N Tb N Tb N Tb N Tb N Tb N Tb N Tb N Tb N Tb N Tb N Tb N Tb N Tb N Tb N Tb N Tb N Tb N Tb N Tb N Tb N Tb N Tb N Tb N Tb N Tb N Tb N Tb N Tb N Tb N Tb N Tb N Tb N Tb N Tb N Tb N Tb N Tb N Tb N Sb Ti Sb Sb Ti Sb Sb Ti Sb Sb Ti Sb Sb Ti Sb Sb Ti Sb Sb Ti Sb Sb Ti Sb Sb Ti Sb Sb Ti Sb Sb Ti Sb Sb Ti Sb Sb Ti Sb Sb Ti Sb Sb Ti Sb Sb Ti Sb Sb Ti Sb Sb Ti Sb", "substrate_atoms": 144, "positions_from_the_learned_potential_A": [[-6.95, -10.43, 6.52], [-5.22, -8.69, 6.55], [-5.21, -8.69, 8.89], [-6.96, -10.43, 8.87], [-3.48, -6.95, 11.33], [-5.21, -8.69, 11.33], [-5.21, -8.69, 13.79], [-6.95, -6.95, 13.79], [-6.95, -10.43, 16.25], [-5.21, -8.69, 16.25], [-5.21, -8.69, 18.7], [-3.48, -10.43, 18.7], [-6.95, -10.43, 21.16], [-5.21, -8.69, 21.16], [-5.2, -8.69, 23.65], [-6.96, -10.42, 23.69], [-6.88, -10.4, 26.07], [-5.26, -8.71, 25.93], [-6.95, -6.95, 6.52], [-5.22, -5.22, 6.55], [-5.21, -5.21, 8.89], [-6.96, -6.95, 8.87], [-3.48, -3.48, 11.33], [-5.21, -5.21, 11.33], [-5.21, -5.21, 13.79], [-6.95, -3.48, 13.79], [-6.95, -6.95, 16.25], [-5.21, -5.21, 16.25], [-5.21, -5.21, 18.7], [-3.48, -6.95, 18.7], [-6.95, -6.95, 21.16], [-5.21, -5.21, 21.16], [-5.21, -5.2, 23.55], [-6.96, -6.96, 23.68], [-6.93, -6.93, 26.1], [-5.23, -5.08, 26.35], [-6.95, -3.48, 6.52], [-5.22, -1.74, 6.55], [-5.21, -1.74, 8.89], [-6.96, -3.48, 8.87], [-3.48, -0.0, 11.33], [-5.21, -1.74, 11.33], [-5.21, -1.74, 13.79], [-6.95, -0.0, 13.79], [-6.95, -3.48, 16.25], [-5.21, -1.74, 16.25], [-5.21, -1.74, 18.7], [-3.48, -3.48, 18.7], [-6.95, -3.48, 21.16], [-5.21, -1.74, 21.16], [-5.21, -1.76, 23.56], [-6.93, -3.51, 23.6], [-7.02, -3.43, 25.94], [-5.23, -1.74, 25.82], [-3.48, -10.43, 6.52], [-8.69, -8.69, 6.55], [-8.69, -8.69, 8.89], [-3.48, -10.43, 8.87], [-6.95, -6.95, 11.33], [-8.69, -8.69, 11.33], [-8.69, -8.69, 13.79], [-3.48, -6.95, 13.79], [-3.48, -10.43, 16.25], [-8.69, -8.69, 16.25], [-8.69, -8.69, 18.7], [-6.95, -10.43, 18.7], [-3.48, -10.43, 21.16], [-8.69, -8.69, 21.16], [-8.68, -8.69, 23.56], [-3.47, -10.42, 23.7], [-3.46, -10.48, 26.12], [-8.68, -8.67, 26.5], [-3.48, -6.95, 6.52], [-1.74, -5.22, 6.55], [-1.73, -5.21, 8.89], [-3.48, -6.95, 8.87], [-6.95, -3.48, 11.33], [-1.74, -5.21, 11.33], [-1.74, -5.21, 13.79], [-3.48, -3.48, 13.79], [-3.48, -6.95, 16.25], [-1.74, -5.21, 16.25], [-1.74, -5.21, 18.7], [-6.95, -6.95, 18.7], [-3.48, -6.95, 21.16], [-1.74, -5.21, 21.16], [-1.74, -5.22, 23.6], [-3.47, -6.97, 23.67], [-3.44, -6.89, 26.03], [-1.77, -5.21, 25.87], [-3.48, -3.48, 6.52], [-1.74, -1.74, 6.55], [-1.73, -1.74, 8.89], [-3.48, -3.48, 8.87], [-0.0, -0.0, 11.33], [-1.74, -1.74, 11.33], [-1.74, -1.74, 13.79], [-3.48, -0.0, 13.79], [-3.48, -3.48, 16.25], [-1.74, -1.74, 16.25], [-1.74, -1.74, 18.7], [-6.95, -3.48, 18.7], [-3.48, -3.48, 21.16], [-1.74, -1.74, 21.16], [-1.74, -1.72, 23.57], [-3.52, -3.51, 23.62], [-3.41, -3.4, 26.02], [-1.78, -1.76, 25.84], [-3.48, -0.0, 6.52], [-5.22, -12.17, 6.55], [-5.21, -12.16, 8.89], [-3.48, -0.0, 8.87], [-3.48, -10.43, 11.33], [-5.21, -12.17, 11.33], [-5.21, -12.17, 13.79], [-6.95, -10.43, 13.79], [-3.48, 0.0, 16.25], [-5.21, -12.17, 16.25], [-5.21, -12.17, 18.7], [-0.0, 0.0, 18.7], [-3.48, 0.0, 21.16], [-5.21, -12.17, 21.16], [-5.2, -12.19, 23.54], [-6.91, -13.86, 23.61], [-3.55, -0.07, 25.99], [-5.19, -12.32, 26.52], [-6.95, -0.0, 6.52], [-8.69, -12.17, 6.55], [-8.69, -12.16, 8.89], [-0.01, -0.0, 8.87], [-6.95, -10.43, 11.33], [-8.69, -12.17, 11.33], [-8.69, -12.17, 13.79], [-3.48, -10.43, 13.79], [0.0, 0.0, 16.25], [-8.69, -12.17, 16.25], [-8.69, -12.17, 18.7], [-3.48, 0.0, 18.7], [0.0, 0.0, 21.16], [-8.69, -12.17, 21.16], [-8.69, -12.15, 23.62], [-3.52, -13.87, 23.63], [-6.87, -0.09, 26.01], [-8.74, -12.18, 25.91], [-6.73, -11.12, 39.56], [-8.99, -9.18, 39.22], [-3.25, -12.01, 39.15], [-8.05, -13.87, 37.94], [-5.46, -2.73, 37.21], [-7.89, -10.18, 36.84], [-3.07, -11.73, 35.55], [-5.49, -0.67, 35.19], [-6.52, -12.84, 34.77], [-7.89, -9.75, 33.45], [-8.91, -12.64, 33.0], [-4.4, -1.6, 32.57], [-6.45, -12.36, 31.39], [-8.94, -10.52, 31.06], [-9.9, -13.23, 30.21], [-4.01, -0.86, 29.04], [-8.74, -8.73, 28.47], [-7.75, -11.43, 28.76], [-6.73, -1.85, 39.56], [-5.51, -13.82, 39.22], [-3.25, -2.74, 39.15], [-8.05, -4.61, 37.94], [-1.98, -7.37, 37.21], [-0.94, -0.91, 36.84], [-3.07, -2.46, 35.55], [-2.02, -5.31, 35.19], [-6.52, -3.57, 34.77], [-0.93, -0.48, 33.45], [-1.97, -3.34, 32.96], [-7.87, -6.14, 32.67], [-6.49, -3.14, 31.22], [-1.98, -1.17, 30.92], [-2.89, -3.93, 29.62], [-7.66, -6.05, 29.11], [-5.3, -12.71, 28.41], [-0.69, -2.02, 28.64], [-3.26, -6.49, 39.56], [-5.51, -4.55, 39.22], [-6.73, -7.38, 39.15], [-4.57, -9.24, 37.94], [-5.46, -12.0, 37.21], [-4.41, -5.55, 36.84], [-6.54, -7.09, 35.55], [-5.49, -9.94, 35.19], [-3.05, -8.21, 34.77], [-4.41, -5.12, 33.45], [-5.47, -8.0, 33.07], [-4.37, -10.84, 32.71], [-2.98, -7.81, 31.58], [-5.5, -6.04, 31.05], [-6.46, -8.75, 30.36], [-4.15, -10.31, 29.26], [-5.29, -4.87, 28.28], [-4.04, -7.08, 28.96]], "relaxed_positions_A": [[-6.95, -10.43, 6.52], [-5.22, -8.69, 6.55], [-5.21, -8.69, 8.89], [-6.96, -10.43, 8.87], [-3.48, -6.95, 11.33], [-5.21, -8.69, 11.33], [-5.21, -8.69, 13.79], [-6.95, -6.95, 13.79], [-6.95, -10.43, 16.25], [-5.21, -8.69, 16.25], [-5.21, -8.69, 18.7], [-3.48, -10.43, 18.7], [-6.95, -10.43, 21.16], [-5.21, -8.69, 21.16], [-5.2, -8.69, 23.67], [-6.96, -10.43, 23.71], [-6.89, -10.41, 26.1], [-5.28, -8.72, 25.96], [-6.95, -6.95, 6.52], [-5.22, -5.22, 6.55], [-5.21, -5.21, 8.89], [-6.96, -6.95, 8.87], [-3.48, -3.48, 11.33], [-5.21, -5.21, 11.33], [-5.21, -5.21, 13.79], [-6.95, -3.48, 13.79], [-6.95, -6.95, 16.25], [-5.21, -5.21, 16.25], [-5.21, -5.21, 18.7], [-3.48, -6.95, 18.7], [-6.95, -6.95, 21.16], [-5.21, -5.21, 21.16], [-5.21, -5.21, 23.54], [-6.95, -6.96, 23.71], [-6.94, -6.94, 26.14], [-5.23, -5.11, 26.42], [-6.95, -3.48, 6.52], [-5.22, -1.74, 6.55], [-5.21, -1.74, 8.89], [-6.96, -3.48, 8.87], [-3.48, 0.0, 11.33], [-5.21, -1.74, 11.33], [-5.21, -1.74, 13.79], [-6.95, 0.0, 13.79], [-6.95, -3.48, 16.25], [-5.21, -1.74, 16.25], [-5.21, -1.74, 18.7], [-3.48, -3.48, 18.7], [-6.95, -3.48, 21.16], [-5.21, -1.74, 21.16], [-5.21, -1.77, 23.57], [-6.92, -3.51, 23.62], [-7.03, -3.44, 25.97], [-5.23, -1.73, 25.85], [-3.48, -10.43, 6.52], [-8.69, -8.69, 6.55], [-8.69, -8.69, 8.89], [-3.48, -10.43, 8.87], [-6.95, -6.95, 11.33], [-8.69, -8.69, 11.33], [-8.69, -8.69, 13.79], [-3.48, -6.95, 13.79], [-3.48, -10.43, 16.25], [-8.69, -8.69, 16.25], [-8.69, -8.69, 18.7], [-6.95, -10.43, 18.7], [-3.48, -10.43, 21.16], [-8.69, -8.69, 21.16], [-8.68, -8.69, 23.55], [-3.46, -10.42, 23.72], [-3.46, -10.5, 26.16], [-8.69, -8.67, 26.57], [-3.48, -6.95, 6.52], [-1.74, -5.22, 6.55], [-1.73, -5.21, 8.89], [-3.48, -6.95, 8.87], [-6.95, -3.48, 11.33], [-1.74, -5.21, 11.33], [-1.74, -5.21, 13.79], [-3.48, -3.48, 13.79], [-3.48, -6.95, 16.25], [-1.74, -5.21, 16.25], [-1.74, -5.21, 18.7], [-6.95, -6.95, 18.7], [-3.48, -6.95, 21.16], [-1.74, -5.21, 21.16], [-1.74, -5.23, 23.61], [-3.47, -6.97, 23.68], [-3.45, -6.89, 26.06], [-1.79, -5.22, 25.89], [-3.48, -3.48, 6.52], [-1.74, -1.74, 6.55], [-1.73, -1.74, 8.89], [-3.48, -3.48, 8.87], [0.0, 0.0, 11.33], [-1.74, -1.74, 11.33], [-1.74, -1.74, 13.79], [-3.48, 0.0, 13.79], [-3.48, -3.48, 16.25], [-1.74, -1.74, 16.25], [-1.74, -1.74, 18.7], [-6.95, -3.48, 18.7], [-3.48, -3.48, 21.16], [-1.74, -1.74, 21.16], [-1.74, -1.71, 23.58], [-3.52, -3.5, 23.64], [-3.41, -3.41, 26.04], [-1.78, -1.78, 25.88], [-3.48, -0.0, 6.52], [-5.22, -12.17, 6.55], [-5.21, -12.16, 8.89], [-3.48, -0.0, 8.87], [-3.48, -10.43, 11.33], [-5.21, -12.17, 11.33], [-5.21, -12.17, 13.79], [-6.95, -10.43, 13.79], [-3.48, 0.0, 16.25], [-5.21, -12.17, 16.25], [-5.21, -12.17, 18.7], [0.0, 0.0, 18.7], [-3.48, 0.0, 21.16], [-5.21, -12.17, 21.16], [-5.21, -12.18, 23.53], [-6.91, -13.86, 23.63], [-3.57, -0.08, 26.01], [-5.2, -12.29, 26.58], [-6.95, -0.0, 6.52], [-8.69, -12.17, 6.55], [-8.69, -12.16, 8.89], [-0.01, -0.0, 8.87], [-6.95, -10.43, 11.33], [-8.69, -12.17, 11.33], [-8.69, -12.17, 13.79], [-3.48, -10.43, 13.79], [0.0, 0.0, 16.25], [-8.69, -12.17, 16.25], [-8.69, -12.17, 18.7], [-3.48, 0.0, 18.7], [0.0, 0.0, 21.16], [-8.69, -12.17, 21.16], [-8.69, -12.15, 23.64], [-3.53, -13.88, 23.65], [-6.88, -0.1, 26.04], [-8.76, -12.21, 25.94], [-6.69, -11.07, 39.62], [-8.95, -9.13, 39.28], [-3.21, -11.96, 39.21], [-8.01, -13.83, 38.0], [-5.42, -2.68, 37.27], [-7.85, -10.13, 36.9], [-3.03, -11.68, 35.61], [-5.45, -0.63, 35.25], [-6.48, -12.79, 34.83], [-7.84, -9.71, 33.51], [-8.87, -12.58, 33.09], [-4.34, -1.55, 32.64], [-6.41, -12.36, 31.48], [-8.9, -10.52, 31.15], [-9.86, -13.2, 30.3], [-3.98, -0.78, 29.11], [-8.78, -8.72, 28.52], [-7.74, -11.38, 28.84], [-6.69, -1.81, 39.62], [-5.47, -13.77, 39.28], [-3.21, -2.69, 39.21], [-8.01, -4.56, 38.0], [-1.94, -7.32, 37.27], [-0.9, -0.87, 36.9], [-3.03, -2.41, 35.61], [-1.98, -5.26, 35.25], [-6.48, -3.52, 34.83], [-0.89, -0.44, 33.51], [-1.93, -3.27, 33.03], [-7.81, -6.12, 32.74], [-6.46, -3.12, 31.3], [-1.91, -1.15, 30.98], [-2.87, -3.88, 29.69], [-7.65, -6.0, 29.18], [-5.32, -12.67, 28.45], [-0.63, -2.1, 28.72], [-3.22, -6.44, 39.62], [-5.47, -4.5, 39.28], [-6.69, -7.33, 39.21], [-4.53, -9.19, 38.0], [-5.42, -11.95, 37.27], [-4.37, -5.5, 36.9], [-6.5, -7.04, 35.61], [-5.45, -9.89, 35.25], [-3.01, -8.16, 34.83], [-4.37, -5.07, 33.51], [-5.44, -7.97, 33.15], [-4.32, -10.81, 32.79], [-2.97, -7.79, 31.63], [-5.48, -6.07, 31.14], [-6.44, -8.74, 30.44], [-4.14, -10.3, 29.33], [-5.29, -4.86, 28.32], [-4.04, -7.04, 29.02]], "largest_force_eV_per_A": 0.031}, "notes_on_the_results": {"warnings": ["The Fermi level has reached r²SCAN's own conduction band, whose carriers hold it back, so the barriers are less sure. The edges are read just behind the relaxed atoms.", "A negative barrier's size isn't reliable, since the edges were corrected after the charge had settled, and the k-mesh misses the band's extremum. It means that there is little or no barrier, and that the other is about the gap."]}, "run_times": ["structure search with the learned potential PET-MAD and D3 (198 atoms): 331 s on 16 vCPUs (AMD EPYC).", "r²SCAN+rVV10 potentials and edges of a bulk crystal in our DFT code (2 atoms): 4 s on 16 vCPUs (AMD EPYC).", "HSE06 band edges of a bulk crystal in our DFT code (2 atoms): 8 s on 16 vCPUs (AMD EPYC).", "r²SCAN+rVV10 relaxation of a slab in our DFT code, 3 runs (54 to 198 atoms): 69 to 1,238 s each on 16 vCPUs (AMD EPYC, Intel Xeon).", "r²SCAN+rVV10 single point of a slab in our DFT code, 3 runs (54 to 198 atoms): 33 to 699 s each on 16 vCPUs (AMD EPYC)."]}